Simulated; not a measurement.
{"formula": "FrPbSb", "space_group": "C2/m", "property": "plasma frequency and Fermi velocity", "method": {"name": "r²SCAN+rVV10", "program": "The DFT code and BoltzTraP2 26.3.1", "known_error": "In our tests on 28 metals, its plasma frequencies missed the measured ones by 13% in the median and were mostly too high, most of all in the magnets Fe and FeSn, at 1.7 and 2.6 times the measured."}, "notes": ["BoltzTraP2 interpolated the bands from 614 irreducible k-points. The sums over the Fermi surface are at 300 K, without spin–orbit coupling. The plasma frequency is Drude's, unscreened. All electrons are taken to have one mean free path λ, which isn't calculated. Correlations that make electrons heavier are left out.", "The remaining notes are on the crystal's structure and ground state.", "Nearly all the compounds of Fr from which the hull is built are copies of like elements' compounds, so a missing competing phase is likelier than usual."], "caution": "Some of these results are doubtful; see the notes after them.", "structure": {"cell": {"a": 14.419, "b": 4.591, "c": 9.062, "beta": 120.89}, "sites": [["Fr", "4i", 0.0575, 0, 0.3256], ["Pb", "4i", 0.3343, 0, 0.9385], ["Sb", "4i", 0.3133, 0, 0.2606]], "relaxed_in": "r²SCAN+rVV10", "starting_structure": "a guess, made by putting other elements into another crystal's structure, with its cell estimated from like compounds, by learned potentials and a fit to DFT's volumes"}, "values": {"plasma_frequency_eV": 1.08, "rms_fermi_velocity_1e5_m_per_s": 3.88, "resistivity_times_mean_free_path_1e-16_ohm_m2": 182, "lowest_plasma_frequency_eV": 0.62, "highest_plasma_frequency_eV": 1.33, "resistivity_times_mean_free_path_along_best_axis_1e-16_ohm_m2": 125, "resistivity_times_mean_free_path_along_worst_axis_1e-16_ohm_m2": 362}, "ground_state": {"method": "r²SCAN+rVV10", "program": "dft", "energy_above_hull_meV_per_atom": 0, "magnetic_order": "none"}, "notes_on_the_results": {"notes": ["The plasma frequency is 1.33 eV at 6° from a, 1.16 along b and 0.62 at 6° from the normal to the ab plane, with a root mean square of 1.08. On their own k-mesh, these sums have 0.13 states per eV and atom at the Fermi level.", "The resistivity times λ is 125 × 10⁻¹⁶ Ω m² at 7° from a, 176 along b and 362 at 7° from the normal to the ab plane, with a harmonic mean of 182.", "In this method it has few carriers, whose number rests on a slight overlap of the bands, so these figures are only rough."]}, "run_times": {"this_property": ["r²SCAN+rVV10 single point with band energies, 5 runs (6 atoms, 200 k-points): from 22 s (bands at 85 k-points) to 50 s (bands at 614 k-points) on 16 vCPUs (Intel Xeon), summing to 3.0 min.", "BoltzTraP2, band interpolation and Boltzmann transport, 3 runs (6 atoms, 2 bands): from 1 s (85 irreducible k-points) to 2 s (614 irreducible k-points) on 4 vCPUs (AMD EPYC), summing to 4 s.", "Together these used 48 vCPU-minutes."]}}